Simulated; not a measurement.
{"formula": "Sc6Mg2CN", "space_group": "Fm-3m", "property": "plasma frequency and Fermi velocity", "method": {"name": "r²SCAN", "program": "The DFT code and BoltzTraP2 26.3.1", "known_error": "In our tests on 28 metals, its plasma frequencies missed the measured ones by 13% in the median and were mostly too high, most of all in the magnets Fe and FeSn, at 1.7 and 2.6 times the measured."}, "notes": ["BoltzTraP2 interpolated the bands from 47 irreducible k-points. The sums over the Fermi surface are at 300 K, without spin–orbit coupling. The plasma frequency is Drude's, unscreened. All electrons are taken to have one mean free path λ, which isn't calculated. Correlations that make electrons heavier are left out.", "These are the figures of the magnetic order that is given, and can change much with that order."], "caution": "The crystal's structure or ground state is in some doubt; see the notes after the results.", "values": {"plasma_frequency_eV": 2.16, "rms_fermi_velocity_1e5_m_per_s": 2.62, "resistivity_times_mean_free_path_1e-16_ohm_m2": 28.2, "spin_polarisation_of_current_percent": -52}, "structure": {"cell": {"a": 9.122}, "sites": [["Sc", "24e", 0.2509, 0, 0], ["Mg", "8c", 0.25, 0.25, 0.25], ["C", "4a", 0, 0, 0], ["N", "4b", 0.5, 0.5, 0.5]], "relaxed_in": "r²SCAN", "starting_structure": "a guess, made by putting other elements into another crystal's structure, and relaxing or resizing it with learned potentials"}, "ground_state": {"method": "r²SCAN", "program": "dft", "energy_above_hull_meV_per_atom": 0, "magnetic_order": "ferromagnetic"}, "notes_on_the_results": {"notes": ["The mean plasma frequency is 1.05 eV for the majority spin and 1.88 eV for the minority spin, which add in squares. In these sums the two spins have 0.12 and 0.38 states per eV and atom, with root-mean-square velocities of 2.63 and 2.61 × 10⁵ m/s. With one relaxation time, the current's spin polarisation is 52%, in favour of the minority spin.", "The remaining notes are on the crystal's structure and ground state.", "DFT often gives a metal weak moments that the real one lacks, so this one's may not be real."]}, "run_times": {"this_property": ["r²SCAN single point with band energies (10 atoms, 8×8×8 k-mesh, bands at 20 k-points, spin-polarised): 21 s on 4 vCPUs (AMD EPYC).", "r²SCAN single point with band energies, 2 runs (10 atoms, 8×8×8 k-mesh, spin-polarised): 12 s (bands at 47 k-points) and 23 s (bands at 320 k-points) on 16 vCPUs (AMD EPYC).", "BoltzTraP2, band interpolation and Boltzmann transport, 2 runs (10 atoms, 12 bands): 4 s (47 irreducible k-points) and 6 s (20 irreducible k-points) on 4 vCPUs (Intel Xeon).", "Together these used 11 vCPU-minutes."]}}